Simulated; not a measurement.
{"series": "Paramagnetic pairs with Si on a site of Zr in monoclinic ZrO₂, at the charge -1", "what_changes": "its partner (a small v is a vacancy)", "about": "These values are gathered from the members' own records, and the series may have further members that aren't given here. A pair of members is compared in the methods that have both. The methods disagree on it if two put it in opposite orders, each by more than any stated margin, and it's otherwise too close to tell if one is within that margin. Signs are counted likewise. A percentage is null where the mean size is within the margin. Agreement between methods doesn't show that they're right.", "quantities": [{"quantity": "the principal hyperfine coupling of ¹⁷O, for the shell and along the axis where it's largest in HSE06, in MHz", "methods_and_checks": ["These are calculated by DFT in VASP, in HSE06, a dielectric-dependent PBE0, r²SCAN and PBEsol, all at HSE06's static structure, with no spin–orbit coupling. Even in the hybrids, a small isotropic part can be off by tens of per cent or more for that reason, as each record's tests on radicals show. Each cell has one k-point. For the same spin density a coupling goes as 1/S. Against measured couplings, HSE06's median error in size was 7% for nuclei other than transition-metal guests' own, which passed our check, and 39% for those, which missed it: d³ and d⁵ ions were too small, and the d⁷ and d⁸ ions of Co, Ni and Cu too large."], "members": [{"member": "C_O, S = 1/2", "note": "on site 1 of O's 2 kinds (4 Zr at a mean 2.21 Å in the crystal); a small coupling of Zr is rough; never the lowest charge", "HSE06": -50.1, "DD-PBE0": -49.6, "r²SCAN": -54.1, "PBEsol": -48.4}, {"member": "Ca_Zr, S = 1/2", "note": "a small coupling of Zr is rough; never the lowest charge", "HSE06": -278.0, "DD-PBE0": -269.0, "r²SCAN": -301.0, "PBEsol": -219.0}, {"member": "Ge_Zr, S = 1/2", "note": "a small coupling of Zr is rough; never the lowest charge", "HSE06": -98.5, "DD-PBE0": -97.0, "r²SCAN": -104.0, "PBEsol": -87.3}, {"member": "Hf_Zr, S = 1/2", "note": "a small coupling of Zr is rough", "HSE06": -80.6, "DD-PBE0": -80.1, "r²SCAN": -81.1, "PBEsol": -76.2}, {"member": "Mg_Zr, S = 1/2", "note": "a small coupling of Zr is rough; never the lowest charge", "HSE06": -302.0, "DD-PBE0": -294.0, "r²SCAN": -335.0, "PBEsol": -225.0}, {"member": "Nb_Zr, S = 1", "note": "a small coupling of Zr is rough; the PAW file's error in its metal's a is large", "HSE06": 4.7, "DD-PBE0": 4.64, "r²SCAN": 1.91, "PBEsol": 5.26}, {"member": "O_i, S = 1/2", "note": "a small coupling of Zr is rough; never the lowest charge", "HSE06": -252.0, "DD-PBE0": -245.0, "r²SCAN": -266.0, "PBEsol": -209.0}, {"member": "Si_Zr, S = 1/2", "note": "a small coupling of Zr is rough; the PAW file's error in its metal's a is large; never the lowest charge", "HSE06": -9.62, "DD-PBE0": -9.58, "r²SCAN": -12.1, "PBEsol": -7.46}, {"member": "Sr_Zr, S = 1/2", "note": "a small coupling of Zr is rough; never the lowest charge", "HSE06": -281.0, "DD-PBE0": -272.0, "r²SCAN": -306.0, "PBEsol": -223.0}, {"member": "Ti_Zr, S = 1/2", "note": "a small coupling of Zr is rough; the PAW file's error in its metal's a is large", "HSE06": 7.67, "DD-PBE0": 7.57, "r²SCAN": 6.46, "PBEsol": 7.93}, {"member": "v_O, S = 1/2", "note": "on site 2 of O's 2 kinds (3 Zr at a mean 2.09 Å in the crystal); a small coupling of Zr is rough", "HSE06": -39.5, "DD-PBE0": -39.0, "r²SCAN": -42.3, "PBEsol": -34.3}], "agreement": {"margin": 1.0, "all methods": {"on_each_member's_sign": {"agree": 11, "disagree": 0}, "on_each_pair's_order": {"agree": 55, "disagree": 0}}, "DD-PBE0 against HSE06": {"on_each_member's_sign": {"agree": 11, "disagree": 0}, "on_each_pair's_order": {"agree": 55, "disagree": 0}, "mean_difference": 3.26, "mean_absolute_difference_as_percent_of_the_mean_size": 2.6, "mean_absolute_difference_in_changes_between_members_as_percent_of_their_mean_size": 3.0}, "r²SCAN against HSE06": {"on_each_member's_sign": {"agree": 11, "disagree": 0}, "on_each_pair's_order": {"agree": 55, "disagree": 0}, "mean_difference": -10.4, "mean_absolute_difference_as_percent_of_the_mean_size": 8.1, "mean_absolute_difference_in_changes_between_members_as_percent_of_their_mean_size": 8.7}, "PBEsol against HSE06": {"on_each_member's_sign": {"agree": 11, "disagree": 0}, "on_each_pair's_order": {"agree": 55, "disagree": 0}, "mean_difference": 23.9, "mean_absolute_difference_as_percent_of_the_mean_size": 18.7, "mean_absolute_difference_in_changes_between_members_as_percent_of_their_mean_size": 22.0}}}, {"quantity": "the principal hyperfine coupling of ⁹¹Zr, for the shell and along the axis where it's largest in HSE06, in MHz", "methods_and_checks": ["These are calculated by DFT in VASP, in HSE06, a dielectric-dependent PBE0, r²SCAN and PBEsol, all at HSE06's static structure, with no spin–orbit coupling. Even in the hybrids, a small isotropic part can be off by tens of per cent or more for that reason, as each record's tests on radicals show. Each cell has one k-point. For the same spin density a coupling goes as 1/S. Against measured couplings, HSE06's median error in size was 7% for nuclei other than transition-metal guests' own, which passed our check, and 39% for those, which missed it: d³ and d⁵ ions were too small, and the d⁷ and d⁸ ions of Co, Ni and Cu too large."], "members": [{"member": "C_O, S = 1/2", "note": "on site 1 of O's 2 kinds (4 Zr at a mean 2.21 Å in the crystal); a small coupling of Zr is rough; never the lowest charge", "HSE06": -84.9, "DD-PBE0": -82.2, "r²SCAN": -79.3, "PBEsol": -72.8}, {"member": "Ca_Zr, S = 1/2", "note": "a small coupling of Zr is rough; never the lowest charge", "HSE06": 13.0, "DD-PBE0": 12.0, "r²SCAN": 11.4, "PBEsol": 9.81}, {"member": "Ge_Zr, S = 1/2", "note": "a small coupling of Zr is rough; never the lowest charge", "HSE06": -7.65, "DD-PBE0": -7.52, "r²SCAN": -6.81, "PBEsol": -7.24}, {"member": "Hf_Zr, S = 1/2", "note": "a small coupling of Zr is rough", "HSE06": -6.6, "DD-PBE0": -6.81, "r²SCAN": -6.29, "PBEsol": -8.14}, {"member": "Mg_Zr, S = 1/2", "note": "a small coupling of Zr is rough; never the lowest charge", "HSE06": 14.2, "DD-PBE0": 13.1, "r²SCAN": 13.8, "PBEsol": 11.3}, {"member": "Nb_Zr, S = 1", "note": "a small coupling of Zr is rough; the PAW file's error in its metal's a is large", "HSE06": -4.23, "DD-PBE0": -4.18, "r²SCAN": -3.66, "PBEsol": -4.71}, {"member": "O_i, S = 1/2", "note": "a small coupling of Zr is rough; never the lowest charge", "HSE06": 12.4, "DD-PBE0": 11.6, "r²SCAN": 11.2, "PBEsol": 10.1}, {"member": "Si_Zr, S = 1/2", "note": "a small coupling of Zr is rough; the PAW file's error in its metal's a is large; never the lowest charge", "HSE06": 73.2, "DD-PBE0": 76.8, "r²SCAN": 62.2, "PBEsol": 50.7}, {"member": "Sr_Zr, S = 1/2", "note": "a small coupling of Zr is rough; never the lowest charge", "HSE06": 11.4, "DD-PBE0": 10.7, "r²SCAN": 10.5, "PBEsol": 9.47}, {"member": "Ti_Zr, S = 1/2", "note": "a small coupling of Zr is rough; the PAW file's error in its metal's a is large", "HSE06": -6.71, "DD-PBE0": -6.35, "r²SCAN": -4.28, "PBEsol": -4.88}, {"member": "v_O, S = 1/2", "note": "on site 2 of O's 2 kinds (3 Zr at a mean 2.09 Å in the crystal); a small coupling of Zr is rough", "HSE06": -29.8, "DD-PBE0": -28.6, "r²SCAN": -34.4}]}]}